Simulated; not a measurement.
{"subject": "Diffusion of Cl along the coincidence interface of Ru(0001) with Si-terminated 3C-SiC(111)", "series": ["Solutes and the host's own atoms diffusing along the coincidence interface of Ru(0001) with Si-terminated 3C-SiC(111), in which the moving element changes", "Diffusion of Cl along interfaces of Ru (hcp), in which the liner or cap changes"], "method": "Plane-wave PAW r²SCAN, at a cutoff of 450 eV, with no spin–orbit coupling, zero-point energy, tunnelling or entropy. The periodic cell has 156 sites and one defect, 9.4 Å from its images. Its size is fixed, as are the atoms at its second interface, 14.8 Å away through the Ru and 10.3 Å on the other side. The perfect crystal's cell has 96 sites, and meshes that are about as dense. A learned potential proposed the defect's forms and the hops between them, some of several atoms at once, from 4.5 Å into the Ru, where heights are negative, to 1.0 Å beyond the interface. The guest wasn't tried on the sites of the SiC or inside that, where it may lie lower. An optimiser of ours then relaxed on r²SCAN's forces the forms that might be lowest, and the forms and saddles of the lowest routes, aiming at 0.03 eV/Å, on 6 k-points and with a Gaussian smearing of 0.25 eV. Those runs had no spin. For some lesser hop it found only a path that stays under the route's top, and no saddle. Hops in which atoms pass from site to site in a ring round the cell were left out. Each relaxed hop was traced from end to end, in steps that move no atom by more than about 1 Å, so a short one may have no points but its ends and its top. No frequencies were calculated. Each energy is a single point on 31 k-points, with a search for lower electronic states, extrapolated from a smearing of 0.15 eV. There the program solves a few k-points and interpolates to the rest, and the search's trials take a coarser mesh. The other methods are such single points on r²SCAN's deciding structures, on 31 k-points, scaled to their own volume of Ru: PBEsol (390 eV, lengths × 0.9954) and RPBE (390 eV, lengths × 1.0116). Lengths, charges and moments are r²SCAN's. A route is a chain of hops that carries Cl on without end, at least partly along the named direction, and its migration barrier is its highest point over that defect's lowest form. A guest and its vacancy or extra atom travel together, within about half the cell's width, so routes on which they part are left out. Each activation energy counts from the lowest state in its own cell, so where the interface binds the mover it can have a higher one than the crystal and still carry more. An activation energy adds the cost of forming that defect from the lowest state of Cl in the same cell, with the host's atoms taken from or given to the perfect crystal.", "known_errors": "In random cases without a gap, a second search, twice as hard and on another potential, changed the easiest direction's value by 0.03 eV on average (2% of the mean value), and by over 0.1 eV in 4 of 32, and the other direction's by 0.02 eV on average (1% of the mean value), and by over 0.1 eV in 3 of 32. In tests, mostly of metals' grain boundaries, a new search in a cell of about twice the area changed the easiest direction's value by 0.15 eV on average (8% of the mean value), and by over 0.1 eV in 7 of 12, and the other direction's by 0.13 eV on average (6% of the mean value), and by over 0.1 eV in 3 of 11. One ordered boundary or interface at 0 K isn't a real one, which is more disordered and has many routes.", "lab_check": "This sort missed its lab check, of activation energies along wires' interfaces. Differences between liners or caps were off by 0.39 eV, or 128% of their measured size. Real liners and caps are often amorphous, and ours are crystals.", "clean_interface": {"method": "r²SCAN", "surface_cells_of_wire_and_partner": [4, 3], "angle_between_their_shortest_lattice_vectors_deg": 30.0, "wire_strain_percent": 0, "partner_principal_strains_percent": [1.4, 1.4], "wire_thickness_A": 14.8, "partner_thickness_A": 10.3, "wire_atoms_in_a_full_layer": 12, "wire_atoms_added_at_the_interface": 0, "wires_outer_layers": [{"atoms": 12, "spacing_from_the_partners_first_layer_A": 2.27}], "pairs_across_the_interface": {"Ru-C": {"shortest_A": 2.71}, "Ru-Si": {"shortest_A": 2.44, "within_3.08_A": {"pairs_per_nm2": 23.7, "mean_A": 2.65}}}, "work_of_separation_J_m2": 4.11, "work_of_parting_one_layer_within_the_wire_J_m2": 5.15, "found_by": "learned potentials' searches over translations and the number of the wire's atoms, with the lowest forms relaxed in r²SCAN. The orientation and termination were chosen, and the interface was kept sharp."}, "in_the_perfect_crystal": [{"defect": "Cl on a site", "searched": {"PET-MAD": {"starts": 5, "forms": 1}, "r²SCAN": {"forms": 1}}, "forms": [{"form": "A", "Cl": {"neighbours_A": {"Ru": [2.31, 2.31, 2.31]}, "next_atom_beyond_those_A": 2.82, "Voronoi_volume_A3": 14.2, "from_the_nearest_Ru_site_A": 0.53, "Bader_charge_e": -0.48}, "over_the_lowest_form_eV": {"r²SCAN": 0.0}}], "lowest_form_over_the_lowest_state_of_Cl_here_eV": {"r²SCAN": 0.0, "PBEsol": 0.0, "RPBE": 0.0}}, {"defect": "Cl in place of Ru, with one Ru vacancy", "searched": {"PET-MAD": {"starts": 40, "forms": 15, "paths": 61}, "r²SCAN": {"forms": 2, "paths": 2, "further_tops_looked_at": 4}}, "forms": [{"form": "A", "Cl": {"neighbours_A": {"Ru": [2.37, 2.37, 2.37, 2.37]}, "next_atom_beyond_those_A": 3.05, "Voronoi_volume_A3": 17.1, "from_the_nearest_Ru_site_A": 1.31, "Bader_charge_e": -0.52}, "emptiest_Ru_site_before_it_was_emptied": {"neighbours_A": {"Ru": [2.64, 2.64, 2.64, 2.64, 2.64, 2.64, 2.7, 2.7, 2.7, 2.7, 2.7, 2.7]}, "next_atom_beyond_those_A": 3.78, "Voronoi_volume_A3": 13.5}, "nearest_atom_to_that_site_now_A": 1.33, "Cl_to_that_A": 1.33, "over_the_lowest_form_eV": {"r²SCAN": 0.0}}, {"form": "B", "Cl": {"neighbours_A": {"Ru": [2.34, 2.34, 2.34, 2.51, 2.96, 2.96, 2.97, 2.97]}, "next_atom_beyond_those_A": 3.54, "Voronoi_volume_A3": 16.9, "from_the_nearest_Ru_site_A": 1.35, "Bader_charge_e": -0.53}, "emptiest_Ru_site_before_it_was_emptied": {"neighbours_A": {"Ru": [2.64, 2.64, 2.64, 2.64, 2.64, 2.64, 2.7, 2.7, 2.7, 2.7, 2.7, 2.7]}, "next_atom_beyond_those_A": 3.78, "Voronoi_volume_A3": 13.5}, "nearest_atom_to_that_site_now_A": 1.35, "Cl_to_that_A": 1.35, "over_the_lowest_form_eV": {"r²SCAN": 0.09}}], "lowest_form_over_the_lowest_state_of_Cl_here_eV": {"r²SCAN": 1.2, "PBEsol": 1.57, "RPBE": 1.21}, "main_hops": [{"hop": 1, "between_forms": ["B", "B"], "atoms_that_move_A": [["Ru", 2.81], ["Cl", 1.24]], "Cl_at_the_top": {"neighbours_A": {"Ru": [2.3, 2.39, 2.39, 2.4, 2.4, 2.79, 2.81, 2.9, 2.9, 2.9, 2.9]}, "next_atom_beyond_those_A": 3.6, "Voronoi_volume_A3": 12.8, "Bader_charge_e": -0.57}, "top_over_its_two_ends_eV": {"r²SCAN": [2.84, 2.84]}, "top_over_the_lowest_form_eV": {"r²SCAN": 2.93}}, {"hop": 2, "between_forms": ["A", "B"], "atoms_that_move_A": [["Ru", 2.73], ["Cl", 1.34]], "Cl_at_the_top": {"neighbours_A": {"Ru": [2.33, 2.4, 2.42, 2.44, 2.46]}, "next_atom_beyond_those_A": 2.76, "Voronoi_volume_A3": 13.5, "Bader_charge_e": -0.55}, "top_over_its_two_ends_eV": {"r²SCAN": [2.97, 2.88]}, "top_over_the_lowest_form_eV": {"r²SCAN": 2.97}}], "lowest_route_in_any_direction": {"hops_in_a_repeat": 3, "repeat_A": 2.7, "highest_hop": 2, "migration_barrier_eV": {"r²SCAN": 2.97, "PBEsol": 2.86, "RPBE": 2.73}}}, {"defect": "Cl as an interstitial, or on a site beside an interstitial Ru atom", "searched": {"PET-MAD": {"starts": 57, "forms": 6, "paths": 45}, "r²SCAN": {"forms": 2, "paths": 1}}, "forms": [{"form": "A", "Cl": {"neighbours_A": {"Ru": [2.11, 2.11, 2.11, 2.18, 2.18, 2.18]}, "next_atom_beyond_those_A": 3.3, "Voronoi_volume_A3": 9.9, "from_the_nearest_Ru_site_A": 1.81, "Bader_charge_e": -0.65}, "over_the_lowest_form_eV": {"r²SCAN": 0.0}}, {"form": "B", "Cl": {"neighbours_A": {"Ru": [2.04, 2.06, 2.06, 2.06]}, "next_atom_beyond_those_A": 2.77, "Voronoi_volume_A3": 11.5, "from_the_nearest_Ru_site_A": 1.51, "Bader_charge_e": -0.51}, "over_the_lowest_form_eV": {"r²SCAN": 0.1}}], "lowest_form_over_the_lowest_state_of_Cl_here_eV": {"r²SCAN": 3.12, "PBEsol": 3.12, "RPBE": 3.0}, "main_hops": [{"hop": 1, "between_forms": ["A", "B"], "atoms_that_move_A": [["Cl", 1.67]], "Cl_at_the_top": {"neighbours_A": {"Ru": [2.03, 2.03, 2.03]}, "next_atom_beyond_those_A": 2.45, "Voronoi_volume_A3": 10.7, "Bader_charge_e": -0.61}, "top_over_its_two_ends_eV": {"r²SCAN": [0.89, 0.79]}, "top_over_the_lowest_form_eV": {"r²SCAN": 0.89}}], "lowest_route_in_any_direction": {"hops_in_a_repeat": 2, "repeat_A": 2.7, "highest_hop": 1, "migration_barrier_eV": {"r²SCAN": 0.89, "PBEsol": 0.96, "RPBE": 0.82}}}], "at_the_interface": [{"defect": "Cl on a site", "searched": {"PET-OMAD": {"starts": 20, "forms": 5}, "r²SCAN": {"forms": 1}}, "forms": [{"form": "A", "Cl": {"height_A": -0.65, "neighbours_A": {"Si": [2.15], "Ru": [2.36, 2.51, 2.63]}, "next_atom_beyond_those_A": 2.89, "Voronoi_volume_A3": 15.9, "from_the_nearest_Ru_site_A": 0.76, "Bader_charge_e": -0.75}, "over_the_lowest_form_eV": {"r²SCAN": 0.0}}], "lowest_form_over_the_lowest_state_of_Cl_here_eV": {"r²SCAN": 0.0, "PBEsol": 0.0, "RPBE": 0.0}}, {"defect": "Cl in place of Ru, with one Ru vacancy", "searched": {"PET-OMAD": {"starts": 88, "forms": 52, "paths": 250}, "r²SCAN": {"forms": 8, "paths": 9, "further_tops_looked_at": 5}}, "forms": [{"form": "A", "Cl": {"height_A": -0.71, "neighbours_A": {"Si": [2.14], "Ru": [2.47, 2.54, 2.74]}, "next_atom_beyond_those_A": 3.04, "Voronoi_volume_A3": 19.1, "from_the_nearest_Ru_site_A": 1.08, "Bader_charge_e": -0.76}, "emptiest_Ru_site_before_it_was_emptied": {"height_A": -1.03, "neighbours_A": {"Ru": [2.67, 2.67, 2.67, 2.69, 2.69, 2.69, 2.75, 2.75, 2.75], "C": [2.71], "Si": [2.86, 2.86, 2.86]}, "next_atom_beyond_those_A": 3.83, "Voronoi_volume_A3": 14.3}, "nearest_atom_to_that_site_now_A": 1.72, "Cl_to_that_A": 1.72, "over_the_lowest_form_eV": {"r²SCAN": 0.0}}, {"form": "B", "Cl": {"height_A": -0.74, "neighbours_A": {"Si": [2.18], "Ru": [2.42, 2.64, 2.67], "C": [2.88]}, "next_atom_beyond_those_A": 3.19, "Voronoi_volume_A3": 18.5, "from_the_nearest_Ru_site_A": 0.96, "Bader_charge_e": -0.76}, "emptiest_Ru_site_before_it_was_emptied": {"height_A": -1.17, "neighbours_A": {"Si": [2.44], "Ru": [2.56, 2.59, 2.61, 2.67, 2.69, 2.69, 2.72, 2.72, 2.75]}, "next_atom_beyond_those_A": 3.34, "Voronoi_volume_A3": 14.2}, "nearest_atom_to_that_site_now_A": 1.96, "Cl_to_that_A": 1.96, "over_the_lowest_form_eV": {"r²SCAN": 0.71}}, {"form": "C", "Cl": {"height_A": -1.04, "neighbours_A": {"Ru": [2.38, 2.39, 2.4]}, "next_atom_beyond_those_A": 2.83, "Voronoi_volume_A3": 18.0, "from_the_nearest_Ru_site_A": 1.19, "Bader_charge_e": -0.55}, "emptiest_Ru_site_before_it_was_emptied": {"height_A": -1.03, "neighbours_A": {"Ru": [2.67, 2.67, 2.67, 2.69, 2.69, 2.69, 2.75, 2.75, 2.75], "C": [2.71], "Si": [2.86, 2.86, 2.86]}, "next_atom_beyond_those_A": 3.83, "Voronoi_volume_A3": 14.3}, "nearest_atom_to_that_site_now_A": 1.56, "Cl_to_that_A": 1.56, "over_the_lowest_form_eV": {"r²SCAN": 0.87}}, {"form": "D", "Cl": {"height_A": -0.71, "neighbours_A": {"Si": [2.16], "Ru": [2.44, 2.45]}, "next_atom_beyond_those_A": 2.83, "Voronoi_volume_A3": 16.8, "from_the_nearest_Ru_site_A": 0.68, "Bader_charge_e": -0.75}, "emptiest_Ru_site_before_it_was_emptied": {"height_A": -1.17, "neighbours_A": {"Si": [2.44], "Ru": [2.56, 2.59, 2.61, 2.67, 2.69, 2.69, 2.72, 2.72, 2.75]}, "next_atom_beyond_those_A": 3.34, "Voronoi_volume_A3": 14.2}, "nearest_atom_to_that_site_now_A": 2.46, "Cl_to_that_A": 2.87, "over_the_lowest_form_eV": {"r²SCAN": 1.25}}], "lowest_form_over_the_lowest_state_of_Cl_here_eV": {"r²SCAN": 0.34, "PBEsol": 0.68, "RPBE": 0.34}, "main_hops": [{"hop": 1, "between_forms": ["A", "C"], "atoms_that_move_A": [["Ru", 2.88], ["Cl", 1.61]], "Cl_at_the_top": {"height_A": -1.17, "neighbours_A": {"Ru": [2.24, 2.29, 2.33]}, "next_atom_beyond_those_A": 2.72, "Voronoi_volume_A3": 16.5, "Bader_charge_e": -0.5}, "top_over_its_two_ends_eV": {"r²SCAN": [2.64, 1.77]}, "top_over_the_lowest_form_eV": {"r²SCAN": 2.64}}, {"hop": 2, "between_forms": ["D", "B"], "atoms_that_move_A": [["Ru", 2.82]], "Ru_at_the_top": {"height_A": -1.03, "neighbours_A": {"Si": [2.42, 3.03], "Cl": [2.44], "Ru": [2.47, 2.56, 2.78, 3.0], "C": [2.88]}, "next_atom_beyond_those_A": 3.24, "Voronoi_volume_A3": 17.6, "Bader_charge_e": -0.11}, "top_over_its_two_ends_eV": {"r²SCAN": [1.54, 2.08]}, "top_over_the_lowest_form_eV": {"r²SCAN": 2.8}}], "lowest_route_along_[2-1-10]": {"hops_in_a_repeat": 11, "repeat_A": {"[2-1-10]": 2.7, "[01-10]": 4.68}, "highest_hop": 2, "migration_barrier_eV": {"r²SCAN": 2.8, "PBEsol": 2.54, "RPBE": 2.61}}, "lowest_route_along_[01-10]": {"hops_in_a_repeat": 11, "repeat_A": {"[2-1-10]": 2.7, "[01-10]": 4.68}, "highest_hop": 2, "migration_barrier_eV": {"r²SCAN": 2.8, "PBEsol": 2.54, "RPBE": 2.61}}}, {"defect": "Cl as an interstitial, or on a site beside an interstitial Ru atom", "searched": {"PET-OMAD": {"starts": 129, "forms": 46, "paths": 670}, "r²SCAN": {"forms": 8, "paths": 8, "further_tops_looked_at": 32}}, "forms": [{"form": "A", "Cl": {"height_A": -0.27, "neighbours_A": {"Si": [2.09], "Ru": [2.1, 2.13, 2.16]}, "next_atom_beyond_those_A": 2.72, "Voronoi_volume_A3": 12.4, "from_the_nearest_Ru_site_A": 1.63, "Bader_charge_e": -0.76}, "over_the_lowest_form_eV": {"r²SCAN": 0.0}}, {"form": "B", "Cl": {"height_A": -1.11, "neighbours_A": {"Ru": [2.1, 2.15, 2.15, 2.25]}, "next_atom_beyond_those_A": 2.89, "Voronoi_volume_A3": 12.6, "from_the_nearest_Ru_site_A": 1.01, "Bader_charge_e": -0.55}, "Ru_atom_farthest_off_a_site": {"height_A": -0.37, "neighbours_A": {"Cl": [2.1], "C": [2.24], "Si": [2.28, 2.55], "Ru": [2.36, 2.46]}, "next_atom_beyond_those_A": 2.77, "Voronoi_volume_A3": 12.5, "from_the_nearest_Ru_site_A": 1.24}, "Cl_to_that_A": 2.1, "host_atoms_well_off_their_sites": 1, "over_the_lowest_form_eV": {"r²SCAN": 0.92}}, {"form": "C", "Cl": {"height_A": -1.56, "neighbours_A": {"Ru": [2.11, 2.16, 2.2, 2.27, 2.28]}, "next_atom_beyond_those_A": 2.84, "Voronoi_volume_A3": 11.8, "from_the_nearest_Ru_site_A": 1.09, "Bader_charge_e": -0.59}, "host_atoms_well_off_their_sites": 1, "over_the_lowest_form_eV": {"r²SCAN": 1.16}}, {"form": "D", "Cl": {"height_A": -1.5, "neighbours_A": {"Ru": [2.16, 2.21, 2.27, 2.3, 2.35]}, "next_atom_beyond_those_A": 2.78, "Voronoi_volume_A3": 12.5, "from_the_nearest_Ru_site_A": 0.88, "Bader_charge_e": -0.6}, "Ru_atom_farthest_off_a_site": {"height_A": -0.1, "neighbours_A": {"Cl": [2.16], "C": [2.17], "Si": [2.26, 2.28], "Ru": [2.38]}, "next_atom_beyond_those_A": 2.64, "Voronoi_volume_A3": 12.3, "from_the_nearest_Ru_site_A": 1.38}, "Cl_to_that_A": 2.16, "host_atoms_well_off_their_sites": 1, "over_the_lowest_form_eV": {"r²SCAN": 1.24}}], "lowest_form_over_the_lowest_state_of_Cl_here_eV": {"r²SCAN": 2.19, "PBEsol": 2.02, "RPBE": 2.0}, "main_hops": [{"hop": 1, "between_forms": ["D", "C"], "atoms_that_move_A": [["Ru", 1.25], ["Cl", 1.21], ["Ru", 0.95]], "Cl_at_the_top": {"height_A": -1.49, "neighbours_A": {"Ru": [2.15, 2.19, 2.26, 2.28, 2.38]}, "next_atom_beyond_those_A": 2.8, "Voronoi_volume_A3": 12.2, "Bader_charge_e": -0.6}, "top_over_its_two_ends_eV": {"r²SCAN": [0.13, 0.21]}, "top_over_the_lowest_form_eV": {"r²SCAN": 1.37}}, {"hop": 2, "between_forms": ["B", "D"], "atoms_that_move_A": [["Cl", 0.97]], "Cl_at_the_top": {"height_A": -1.36, "neighbours_A": {"Ru": [2.15, 2.17, 2.24, 2.45, 2.45, 2.68]}, "next_atom_beyond_those_A": 3.0, "Voronoi_volume_A3": 12.7, "Bader_charge_e": -0.6}, "top_over_its_two_ends_eV": {"r²SCAN": [0.47, 0.14]}, "top_over_the_lowest_form_eV": {"r²SCAN": 1.39}}], "lowest_route_along_[2-1-10]": {"hops_in_a_repeat": 10, "repeat_A": {"[2-1-10]": 2.7, "[01-10]": 4.68}, "highest_hop": 2, "migration_barrier_eV": {"r²SCAN": 1.39, "PBEsol": 1.39, "RPBE": 1.34}}, "lowest_route_along_[01-10]": {"hops_in_a_repeat": 10, "repeat_A": {"[2-1-10]": 2.7, "[01-10]": 4.68}, "highest_hop": 2, "migration_barrier_eV": {"r²SCAN": 1.39, "PBEsol": 1.39, "RPBE": 1.34}}}], "result": {"in the perfect crystal": {"carried_in_r²SCAN_by": "Cl as an interstitial, or on a site beside an interstitial Ru atom", "activation_energy_eV": {"r²SCAN": 4.01, "PBEsol": 4.08, "RPBE": 3.82}}, "along [2-1-10]": {"carried_in_r²SCAN_by": "Cl in place of Ru, with one Ru vacancy", "activation_energy_eV": {"r²SCAN": 3.13, "PBEsol": 3.22, "RPBE": 2.95}}, "along [01-10]": {"carried_in_r²SCAN_by": "Cl in place of Ru, with one Ru vacancy", "activation_energy_eV": {"r²SCAN": 3.13, "PBEsol": 3.22, "RPBE": 2.95}}, "segregation_energy_eV_negative_if_bound": {"r²SCAN": -2.01, "PBEsol": -1.69, "RPBE": -1.83}, "easiest_top_over_the_lowest_state_in_the_perfect_crystal_eV": {"r²SCAN": 1.12, "PBEsol": 1.53, "RPBE": 1.12}, "easiest_direction_less_the_perfect_crystal_eV": {"r²SCAN": -0.87, "PBEsol": -0.86, "RPBE": -0.87}, "agreement": "The methods agree on the sign. In r²SCAN, PBEsol and RPBE the activation energy is lower along the interface. They span 0.01 eV, or 1% of the largest.", "with_the_segregation_energy_counted": {"about": "That difference plus the segregation energy is the change in the activation energy of the flux of Cl, while it's dilute and in equilibrium with the perfect crystal. A strongly bound one soon fills its sites, and then gains less.", "easiest_direction_less_the_perfect_crystal_eV": {"r²SCAN": -2.88, "PBEsol": -2.55, "RPBE": -2.7}, "agreement": "The methods agree on the sign. In r²SCAN, PBEsol and RPBE that flux has a lower activation energy along the interface. They span 0.33 eV, or 11% of the largest."}, "log10_rates": {"about": "The common logarithm of (kT/h) exp(−E/kT), per second, with that activation energy as E. The prefactor is assumed, and entropies and correlation are left out, so it may be off by a few powers of ten.", "at_100_C": {"easiest direction": {"r²SCAN": -29.4, "PBEsol": -30.6, "RPBE": -27.0, "spread": 3.6}, "perfect crystal": {"r²SCAN": -41.3, "PBEsol": -42.2, "RPBE": -38.7, "spread": 3.5}}, "at_400_C": {"easiest direction": {"r²SCAN": -10.3, "PBEsol": -11.0, "RPBE": -8.9, "spread": 2.1}, "perfect crystal": {"r²SCAN": -16.9, "PBEsol": -17.4, "RPBE": -15.5, "spread": 1.9}}}}, "structures": {"of": "Cl in place of Ru, with one Ru vacancy, at the interface, relaxed in r²SCAN", "cell_A": [[8.1126, 4.6838, 0.0], [-8.1126, 4.6838, 0.0], [0.0, 0.0, 25.0647]], "interface_at_z_A": 12.53, "symbols": "Si Si Si C C C Si Si Si C C C Si Si Si C C C Ru Ru Ru Ru Ru Ru Ru Ru Ru Ru Ru Ru Si Si Si C C C Si Si Si C C C Si Si Si C C C Si Si Si C C C Si Si Si C C C Si Si Si C C C Si Si Si C C C Si Si Si C C C Si Si Si C C C Ru Ru Ru Ru Ru Ru Ru Ru Ru Ru Ru Ru Ru Ru Ru Ru Ru Ru Ru Ru Ru Ru Ru Ru Ru Ru Ru Ru Ru Ru Ru Ru Ru Ru Ru Ru Ru Ru Ru Ru Ru Ru Ru Ru Ru Ru Ru Ru Ru Ru Ru Ru Ru Ru Ru Ru Ru Ru Ru Ru Ru Ru Ru Ru Ru Ru Ru Ru Ru Ru Cl", "lowest_form_A": [[2.74, 1.61, 21.24], [0.05, 0.05, 21.24], [0.04, 3.16, 21.24], [-1.76, 3.17, 21.89], [0.94, 1.61, 21.71], [3.65, 0.05, 21.92], [0.03, 6.3, 21.24], [-2.66, 4.74, 21.24], [-2.66, 7.84, 21.24], [-4.46, 7.85, 21.89], [-1.76, 6.29, 21.71], [0.94, 4.73, 21.92], [5.44, 6.3, 21.24], [2.75, 4.74, 21.24], [2.75, 7.84, 21.24], [0.94, 7.85, 21.89], [3.65, 6.29, 21.71], [6.35, 4.73, 21.92], [-0.41, 3.94, 23.75], [0.94, 1.61, 23.8], [3.64, 1.61, 23.75], [2.3, 3.95, 23.75], [-3.11, 8.63, 23.75], [-1.76, 6.29, 23.8], [0.94, 6.29, 23.75], [-0.4, 8.64, 23.75], [2.3, 8.63, 23.75], [3.65, 6.29, 23.8], [6.34, 6.29, 23.75], [5.0, 8.64, 23.75], [2.8, 1.59, 13.66], [-2.7, 4.69, 13.66], [0.05, 3.13, 13.95], [-1.75, 3.16, 14.37], [0.97, 1.56, 14.32], [3.65, 0.03, 14.38], [3.65, 0.03, 16.24], [-1.77, 3.16, 16.25], [0.96, 1.57, 16.22], [-0.84, 1.6, 16.84], [1.85, 0.03, 16.86], [1.85, 3.14, 16.84], [1.85, 3.16, 18.73], [-0.85, 1.6, 18.73], [1.85, 0.04, 18.74], [0.03, 0.02, 19.34], [0.04, 3.18, 19.34], [2.77, 1.6, 19.34], [0.1, 6.29, 13.66], [-5.38, 9.35, 13.65], [-2.69, 7.9, 13.67], [-4.46, 7.84, 14.37], [-1.76, 6.28, 14.21], [0.94, 4.7, 14.37], [0.95, 4.72, 16.25], [-4.46, 7.84, 16.23], [-1.76, 6.28, 16.17], [-3.55, 6.28, 16.83], [-0.86, 4.73, 16.83], [-0.86, 7.83, 16.83], [-0.86, 7.84, 18.72], [-3.55, 6.28, 18.72], [-0.86, 4.73, 18.72], [-2.67, 4.71, 19.34], [-2.67, 7.86, 19.34], [0.06, 6.28, 19.34], [5.5, 6.26, 13.67], [0.03, 9.35, 13.66], [2.72, 7.88, 13.67], [0.95, 7.83, 14.38], [3.65, 6.27, 14.22], [6.36, 4.72, 14.38], [6.36, 4.72, 16.24], [0.95, 7.84, 16.24], [3.65, 6.28, 16.18], [1.86, 6.28, 16.84], [4.54, 4.73, 16.84], [4.54, 7.83, 16.84], [4.55, 7.84, 18.73], [1.86, 6.28, 18.73], [4.55, 4.73, 18.72], [2.74, 4.71, 19.34], [2.74, 7.86, 19.34], [5.47, 6.28, 19.34], [0.94, 0.04, 0.76], [-0.42, 2.4, 0.76], [2.3, 2.4, 0.76], [3.64, 0.05, 0.77], [-0.41, 3.96, 2.9], [0.94, 1.62, 2.91], [3.64, 1.62, 2.89], [2.29, 3.96, 2.88], [-0.42, 2.4, 5.02], [0.94, 0.05, 5.02], [3.64, 0.06, 5.04], [2.3, 2.4, 5.03], [0.94, 1.63, 7.15], [-0.42, 3.98, 7.16], [2.29, 3.97, 7.14], [3.64, 1.64, 7.17], [-0.41, 2.42, 9.2], [0.93, 0.1, 9.27], [3.61, 0.09, 9.29], [2.26, 2.4, 9.23], [2.36, 4.02, 11.32], [3.55, 1.64, 11.34], [-1.76, 4.72, 0.76], [-3.12, 7.08, 0.76], [-0.4, 7.08, 0.76], [0.94, 4.73, 0.77], [-3.11, 8.64, 2.89], [-1.76, 6.3, 2.9], [0.94, 6.3, 2.88], [-0.41, 8.64, 2.89], [-3.12, 7.09, 5.02], [-1.77, 4.74, 5.02], [0.94, 4.74, 5.04], [-0.41, 7.08, 5.04], [-1.77, 6.3, 7.17], [-3.12, 8.66, 7.17], [-0.41, 8.64, 7.18], [0.95, 6.31, 7.17], [-3.11, 7.11, 9.28], [-1.76, 4.75, 9.31], [0.93, 4.75, 9.24], [-0.42, 7.05, 9.29], [-1.82, 6.38, 11.46], [-3.1, 8.64, 11.33], [-0.38, 8.71, 11.34], [0.9, 6.33, 11.35], [3.65, 4.72, 0.76], [2.28, 7.08, 0.76], [5.01, 7.08, 0.76], [6.35, 4.73, 0.77], [2.29, 8.64, 2.88], [3.65, 6.3, 2.9], [6.35, 6.3, 2.88], [5.0, 8.64, 2.88], [2.29, 7.09, 5.02], [3.65, 4.74, 5.02], [6.35, 4.74, 5.04], [5.0, 7.09, 5.03], [3.65, 6.32, 7.17], [2.28, 8.66, 7.16], [4.99, 8.66, 7.17], [6.35, 6.32, 7.16], [2.3, 7.09, 9.27], [3.65, 4.76, 9.26], [6.36, 4.75, 9.26], [5.0, 7.11, 9.28], [3.64, 6.33, 11.4], [2.3, 8.58, 11.34], [4.95, 8.71, 11.34], [6.25, 6.26, 11.36], [0.07, 3.05, 11.82]], "top_of_the_easiest_route_A": [[2.74, 1.61, 21.24], [0.05, 0.05, 21.24], [0.04, 3.16, 21.24], [-1.76, 3.17, 21.89], [0.94, 1.61, 21.71], [3.65, 0.05, 21.92], [0.03, 6.3, 21.24], [-2.66, 4.74, 21.24], [-2.66, 7.84, 21.24], [-4.46, 7.85, 21.89], [-1.76, 6.29, 21.71], [0.94, 4.73, 21.92], [5.44, 6.3, 21.24], [2.75, 4.74, 21.24], [2.75, 7.84, 21.24], [0.94, 7.85, 21.89], [3.65, 6.29, 21.71], [6.35, 4.73, 21.92], [-0.41, 3.94, 23.75], [0.94, 1.61, 23.8], [3.64, 1.61, 23.75], [2.3, 3.95, 23.75], [-3.11, 8.63, 23.75], [-1.76, 6.29, 23.8], [0.94, 6.29, 23.75], [-0.4, 8.64, 23.75], [2.3, 8.63, 23.75], [3.65, 6.29, 23.8], [6.34, 6.29, 23.75], [5.0, 8.64, 23.75], [2.82, 1.64, 13.65], [-2.66, 4.77, 13.58], [0.08, 3.24, 13.99], [-1.75, 3.22, 14.3], [0.97, 1.63, 14.27], [3.69, 0.06, 14.31], [3.67, 0.06, 16.2], [-1.77, 3.19, 16.22], [0.97, 1.62, 16.21], [-0.84, 1.64, 16.82], [1.87, 0.08, 16.83], [1.86, 3.18, 16.84], [1.85, 3.17, 18.73], [-0.85, 1.62, 18.72], [1.86, 0.07, 18.72], [0.04, 0.04, 19.32], [0.04, 3.2, 19.33], [2.77, 1.62, 19.34], [0.14, 6.36, 13.68], [-5.37, 9.4, 13.67], [-2.68, 7.94, 13.64], [-4.44, 7.88, 14.38], [-1.73, 6.34, 14.19], [0.97, 4.78, 14.42], [0.97, 4.77, 16.27], [-4.45, 7.87, 16.23], [-1.75, 6.32, 16.16], [-3.54, 6.31, 16.82], [-0.86, 4.76, 16.82], [-0.86, 7.87, 16.81], [-0.86, 7.86, 18.71], [-3.55, 6.3, 18.72], [-0.86, 4.75, 18.72], [-2.67, 4.73, 19.33], [-2.66, 7.88, 19.33], [0.06, 6.3, 19.33], [5.46, 6.3, 13.63], [0.03, 9.39, 13.65], [2.73, 7.92, 13.64], [0.97, 7.9, 14.39], [3.64, 6.32, 14.25], [6.36, 4.78, 14.33], [6.36, 4.76, 16.21], [0.96, 7.88, 16.24], [3.65, 6.31, 16.18], [1.87, 6.32, 16.85], [4.55, 4.76, 16.83], [4.55, 7.86, 16.82], [4.55, 7.86, 18.72], [1.86, 6.31, 18.73], [4.55, 4.75, 18.72], [2.74, 4.73, 19.34], [2.75, 7.88, 19.34], [5.47, 6.3, 19.33], [0.94, 0.03, 0.77], [-0.42, 2.39, 0.76], [2.3, 2.39, 0.77], [3.64, 0.04, 0.77], [-0.42, 3.93, 2.9], [0.93, 1.59, 2.9], [3.64, 1.59, 2.89], [2.29, 3.93, 2.89], [-0.43, 2.37, 5.04], [0.92, 0.01, 5.04], [3.63, 0.02, 5.04], [2.28, 2.36, 5.04], [0.92, 1.58, 7.16], [-0.44, 3.92, 7.18], [2.29, 3.91, 7.17], [3.63, 1.57, 7.18], [-0.49, 2.36, 9.24], [0.89, 0.01, 9.27], [2.25, 2.36, 9.27], [0.93, 1.46, 11.38], [2.43, 4.0, 11.36], [3.54, 1.6, 11.34], [-1.76, 4.71, 0.76], [-3.13, 7.07, 0.77], [-0.4, 7.07, 0.77], [0.94, 4.72, 0.77], [-3.12, 8.61, 2.89], [-1.77, 6.27, 2.9], [0.93, 6.28, 2.89], [-0.42, 8.62, 2.89], [-3.13, 7.05, 5.04], [-1.77, 4.7, 5.04], [0.93, 4.7, 5.04], [-0.42, 7.05, 5.04], [-1.79, 6.24, 7.18], [-3.12, 8.6, 7.19], [-0.44, 8.58, 7.19], [0.92, 6.26, 7.17], [-3.12, 6.99, 9.31], [-1.79, 4.64, 9.3], [0.94, 4.71, 9.23], [-0.44, 6.97, 9.3], [-1.86, 6.23, 11.6], [-3.1, 8.52, 11.34], [-0.38, 8.56, 11.36], [0.92, 6.3, 11.37], [3.65, 4.71, 0.77], [2.28, 7.07, 0.77], [5.01, 7.07, 0.76], [6.35, 4.72, 0.77], [2.29, 8.62, 2.9], [3.64, 6.28, 2.9], [6.34, 6.28, 2.9], [4.99, 8.62, 2.9], [2.27, 7.05, 5.04], [3.64, 4.69, 5.03], [6.34, 4.7, 5.04], [4.99, 7.05, 5.05], [3.62, 6.25, 7.14], [2.28, 8.61, 7.18], [4.98, 8.6, 7.17], [6.33, 6.26, 7.17], [2.3, 7.04, 9.26], [3.65, 4.71, 9.26], [6.34, 4.72, 9.31], [5.01, 7.07, 9.27], [3.68, 6.3, 11.36], [2.24, 8.56, 11.33], [3.64, 9.36, 9.29], [6.02, 7.32, 11.51], [0.09, 3.66, 11.87]]}, "run_times": ["search for forms and paths on the learned potential PET-OMAD, 23 runs (155 to 157 atoms): 2 to 903 s each on 8 vCPUs (AMD EPYC, Intel Xeon).", "search for forms and paths on the learned potential PET-OMAD, 2 runs (155 to 157 atoms): 1,311 to 3,761 s each on 16 vCPUs (AMD EPYC, Intel Xeon).", "force constants on the learned potential PET-OMAD, from which DFT's optimiser starts, 15 runs (155 to 157 atoms): 26 to 123 s each on 8 vCPUs (AMD EPYC, Intel Xeon).", "r²SCAN relaxations of forms, paths and saddles in the DFT code, 25 runs (155 to 157 atoms): 11 to 177 s each on one H100.", "r²SCAN single point, with a search for lower electronic states, in the DFT code, 13 runs (155 to 157 atoms): 45 to 73 s each on one H100.", "PBEsol stresses of the perfect crystal, for its lattice, in the DFT code (2 atoms): 13 s on 16 vCPUs (AMD EPYC).", "PBEsol single point, with a search for lower electronic states, in the DFT code, 6 runs (155 to 157 atoms): 24 to 32 s each on one H100.", "RPBE stresses of the perfect crystal, for its lattice, in the DFT code (2 atoms): 13 s on 16 vCPUs (AMD EPYC).", "RPBE single point, with a search for lower electronic states, in the DFT code, 6 runs (155 to 157 atoms): 24 to 33 s each on one H100.", "r²SCAN single point, with a search for lower electronic states, in the DFT code (156 atoms): 41 s on one H200.", "PBEsol single point, with a search for lower electronic states, in the DFT code (156 atoms): 254 s on 16 vCPUs (AMD EPYC).", "RPBE single point, with a search for lower electronic states, in the DFT code (156 atoms): 266 s on 16 vCPUs (AMD EPYC).", "search for forms and paths on the learned potential PET-MAD, 9 runs (95 to 97 atoms): 2 to 650 s each on 8 vCPUs (AMD EPYC, Intel Xeon).", "r²SCAN relaxations of forms, paths and saddles in the DFT code, 9 runs (95 to 97 atoms): 210 to 1,091 s each on 8 vCPUs (AMD EPYC 9755, Intel Xeon 6975P-C).", "r²SCAN single point, with a search for lower electronic states, in the DFT code, 9 runs (95 to 97 atoms): 676 to 1,368 s each on 8 vCPUs (AMD EPYC, AMD EPYC 9755, Intel Xeon).", "PBEsol single point, with a search for lower electronic states, in the DFT code, 7 runs (95 to 97 atoms): 264 to 459 s each on 8 vCPUs (AMD EPYC, AMD EPYC 9755).", "RPBE single point, with a search for lower electronic states, in the DFT code, 7 runs (95 to 97 atoms): 291 to 627 s each on 8 vCPUs (AMD EPYC, AMD EPYC 9755, Intel Xeon)."]}